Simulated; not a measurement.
{"reaction": "Ir(MeCp)(chd) + Al(CH3)3 → Ir(CH3)(chd) + Al(MeCp)(CH3)2", "what": "Exchange of ligands in the gas: MeCp on Ir changes places with CH3 on the Al of Al(CH3)3.", "abbreviations": {"MeCp": "methylcyclopentadienyl, C6H7", "chd": "1,3-cyclohexadiene, C6H8"}, "about": "One reaction of two uncharged molecules in the gas. The first is a precursor for atomic layer or chemical vapour deposition, a fragment of one or the product of its earlier exchanges, and the other a co-reactant, etchant, by-product or radical that it may meet. Such reactions run where doses overlap, and are only analogues of those on a surface. The reaction was listed by rule, so the same pair may react faster in another way, and its molecules may never have been made. Each is taken as a monomer, though some, such as BH3 and many of Al's, dimerise. Formulas show which atoms are joined, and no multiple bonds.", "method": {"program": "PySCF 2.15.1, in Gaussian basis sets with density fitting. Elements beyond Kr have scalar-relativistic core potentials, and lighter ones no relativity.", "search": "The learned potential OrbMol-v2 searched each molecule's shapes, conformers and spins. It sought the path from random guesses with the bonds half made, and by drawing the free molecules together, and followed each saddle down on both sides. Isomers of one complex are taken to interconvert freely.", "structures": "The lowest few forms of each molecule and the lowest path's saddles were relaxed in ωB97X-D3(BJ), in def2-TZVP with def2-SVP on C and H. So were that path's intermediates, and the reactants' complex and the deepest one where the potential binds them by over 34 kJ/mol, in one whole spin. That functional also gave the harmonic vibrations (by finite differences), the dipoles, the Mayer bond orders and the Hirshfeld charges, whose free atoms are spherical, spin-restricted Hartree–Fock ones.", "energies": "Single points on those structures in def2-TZVPD, with no counterpoise correction. ωB97M-V is the main method, and each molecule has the spin that is lowest in it. Open shells are unrestricted, and so is a singlet saddle, pair's complex or molecule with a partly filled d shell, where ωB97X-D3(BJ) finds that lower. Those states were tested for stability only in that functional, from which the others start. The d⁰ molecules of Cr, Ru and Os were tested too, unless a doubt says otherwise, but are taken as open shells only where all four functionals prefer that by 8 kJ/mol or more, since exact exchange favours it. Other singlet molecules are restricted and untested. r²SCAN has no exact exchange, and usually puts barriers too low. Spin–orbit coupling is left out, but for the levels of free O, OH and halogen atoms, which are from separate first-order PBE0 runs in our DFT code.", "thermal_terms": "Ideal gases at 1 bar, of rigid rotors with unscaled harmonic vibrations, each in one conformer. The entropy of modes under about 100 cm⁻¹ is damped by Grimme's formula. All the methods share these terms.", "rates": "Transition-state theory from the free reactants over each saddle, with Eckart's tunnelling. That is in series with their meeting, as hard spheres 5 Å across, and with the products' parting, by detailed balance with such a meeting (or for a single product, with its falling apart at kT/h). They're forward rates, in the limit of high pressure, with any complex in a steady state. An error of 10 kJ/mol changes one eightfold at 300 °C. The shared entropies' error can be tenfold too, and isn't in the spread."}, "known_errors": ["Against measurements on small molecules, ωB97M-V missed three of our five marks. Its reaction enthalpies are off by 7 kJ/mol on average (8%) in 27 cases with no transition metal, which passed, and by 20 (24%) in 14 with one, which missed. Its 16 rates of abstraction are off threefold on average, which passed. Its 12 other rates are off twentyfold, and their changes between like cases by 106%, which missed. The worst are its only two of transition metals: Ti(NMe2)4 with NH3 is ten million times too slow, for no known reason, and Fe(CO)4 with H2, which changes spin, 20,000 times too fast. Its 20 activation energies are off by 7 kJ/mol (42%), which missed. In that order CCSD(T), which lacks that Ti case, is off by 6%, 16%, elevenfold, eightfold and 21%. Four more cases have no calculated rate. Nearly all the rates are of silanes and germanes, and none is of Mo, W, Ru, Rh or Ir, nor of an exchange between centres, a silylation, an addition to an oxo or a transfer of O.", "In 47 random cases with a rate, most of them small, a separate search from other random starts gave one over ten times higher in 1 (2%), by 300,000 times, and over ten times lower in 2.", "DFT refines only the potential's lowest saddle for a stage, unless that fails. "], "molecules": {"Ir(MeCp)(chd)": {"spin": "singlet", "reacting_bonds": ["Ir–C 2.18 Å, order 0.49; summed over that group's 5 donor atoms, 2.12"], "charges_e": ["Ir +0.15"], "dipole_D": 1.13, "symmetry_number": 1}, "Al(CH3)3": {"spin": "singlet", "reacting_bonds": ["Al–C 1.96 Å, order 1.05"], "dipole_D": 0.01, "symmetry_number": 6}, "Ir(CH3)(chd)": {"spin": "singlet", "reacting_bonds": ["Ir–C 2.05 Å, order 0.97"], "charges_e": ["Ir +0.17"], "dipole_D": 1.82, "symmetry_number": 1}, "Al(MeCp)(CH3)2": {"spin": "singlet", "reacting_bonds": ["Al–C 2.25 Å, order 0.43; summed over that group's 5 donor atoms, 1.84"], "charges_e": ["Al +0.49"], "dipole_D": 1.22, "symmetry_number": 1}}, "reaction_enthalpy_at_298_K_kJ_mol": {"ωB97M-V": 185.0, "PW6B95-D3(BJ)": 170.4, "PBE0-D3(BJ)": 175.3, "r²SCAN-D4": 161.6, "range": "23.4 kJ/mol, 14% of their mean size", "signs": "agree"}, "of_which_zero_point_kJ_mol": -1.4, "reaction_entropy_at_298_K_J_mol_K": 17.5, "ωB97M-V_reaction_free_energy_at_1_bar_kJ_mol": {"100 °C": 178.3, "200 °C": 176.2, "300 °C": 174.0, "400 °C": 171.8}, "paths": [{"whole_spin": "singlet", "tries": 80, "path": "The lowest found. A lower one may exist.", "stages": [{"imaginary_mode_cm-1": "139i", "enthalpy_over_the_free_reactants_at_298_K_kJ_mol": {"ωB97M-V": 85.4, "PW6B95-D3(BJ)": 73.3, "PBE0-D3(BJ)": 79.5, "r²SCAN-D4": 71.0, "range": "14.4 kJ/mol, 19% of their mean size", "signs": "agree"}, "of_which_zero_point_kJ_mol": 5.4, "entropy_at_298_K_J_mol_K": -204.6, "parting": ["Ir–C 2.18 Å, order 0.45; summed over that group's 5 donor atoms, 1.39", "Al–C 2.00 Å, order 0.93"], "forming": ["Ir–C 2.73 Å, order 0.17", "Al–C 2.40 Å, order 0.25; summed over that group's 5 donor atoms, 0.35"], "other_bonds_between_the_two": ["Ir–Al 2.87 Å, order 0.15"], "charge_on_the_first_reactants_atoms_e": 0.25, "structure_Å": "Ir 0.00 0.00 0.00; C -1.83 -0.48 -2.78; H -1.02 0.02 -3.32; H -2.77 -0.28 -3.32; H -1.65 -1.57 -2.83; C -1.92 -0.01 -1.36; C -2.79 -0.60 -0.35; H -3.44 -1.46 -0.53; C -2.83 0.25 0.76; H -3.34 0.06 1.70; C -1.98 1.37 0.49; H -1.83 2.23 1.15; C -1.53 1.28 -0.86; H -1.06 2.07 -1.45; C 1.90 -0.83 0.48; H 1.98 -1.74 1.07; C 1.64 -0.87 -0.93; H 1.57 -1.82 -1.47; C 1.35 0.43 -1.50; H 0.98 0.42 -2.53; C 2.22 1.62 -1.14; H 1.74 2.54 -1.50; H 3.18 1.55 -1.68; C 2.43 1.68 0.38; H 3.51 1.73 0.64; H 1.98 2.60 0.80; C 1.79 0.48 1.06; H 1.77 0.52 2.15; Al -1.53 -2.29 0.81; C -0.56 -3.46 -0.45; H 0.50 -3.57 -0.16; H -1.00 -4.47 -0.47; H -0.56 -3.09 -1.49; C -3.16 -3.15 1.52; H -2.87 -3.93 2.25; H -3.84 -2.47 2.05; H -3.75 -3.67 0.74; C -0.66 -1.30 2.31; H -1.50 -1.32 3.03; H 0.16 -1.92 2.71; H -0.32 -0.25 2.35"}, {"no_barrier": "On the potential the free products can fall together into an intermediate with both the old and the new bonds with no barrier. ωB97X-D3(BJ) single points at 17 places on that approach, from +7 to -165 kJ/mol over those molecules in their lowest spins, show none over 4 kJ/mol, though one between two of them wouldn't show, and that functional and basis tend to bind more than ωB97M-V does."}], "lowest_complexes_found": [{"what": "the reactants' complex", "enthalpy_over_the_free_reactants_at_298_K_kJ_mol": {"ωB97M-V": -29.4, "PW6B95-D3(BJ)": -34.5, "PBE0-D3(BJ)": -26.7, "r²SCAN-D4": -23.5, "range": "11.0 kJ/mol, 39% of their mean size", "signs": "agree"}, "entropy_at_298_K_J_mol_K": -193.3, "parting": ["Ir–C 2.20 Å, order 0.42; summed over that group's 5 donor atoms, 2.10", "Al–C 1.98 Å, order 1.07"], "forming": ["Ir–C 3.80 Å, order 0.00", "Al–C 2.97 Å, order 0.06; summed over that group's 5 donor atoms, 0.11"], "other_bonds_between_the_two": ["Ir–Al 2.98 Å, order 0.16"], "charge_on_the_first_reactants_atoms_e": 0.31}, {"what": "the products' complex", "enthalpy_over_the_free_reactants_at_298_K_kJ_mol": {"ωB97M-V": 32.3, "PW6B95-D3(BJ)": 22.3, "PBE0-D3(BJ)": 17.4, "r²SCAN-D4": 2.1, "range": "30.2 kJ/mol, 163% of their mean size", "signs": "agree"}, "entropy_at_298_K_J_mol_K": -193.7, "parting": ["Ir–C 2.29 Å, order 0.41; summed over that group's 5 donor atoms, 0.88", "Al–C 2.78 Å, order 0.12"], "forming": ["Ir–C 2.08 Å, order 0.96", "Al–C 2.19 Å, order 0.46; summed over that group's 5 donor atoms, 0.70"], "other_bonds_between_the_two": ["Ir–Al 2.47 Å, order 0.51"], "charge_on_the_first_reactants_atoms_e": 0.19}]}], "rates": {"°C": [100, 200, 300, 400], "log10_rate_constant_cm3_per_molecule_and_s": {"ωB97M-V": [-34.6, -29.0, -25.4, -23.2], "PW6B95-D3(BJ)": [-32.5, -27.4, -24.1, -22.2], "PBE0-D3(BJ)": [-33.2, -28.0, -24.6, -22.7], "r²SCAN-D4": [-31.3, -26.5, -23.5, -21.9], "range": [3.3, 2.5, 1.9, 1.3]}, "ωB97M-V_log10_chance_per_collision": [-25.0, -19.5, -16.0, -13.8], "ωB97M-V_limited_at_300_°C_by": "the products' parting, so this is only a ceiling, and the need to line up can make the real rate far lower", "ωB97M-V_tunnelling_factor_at_the_highest_saddle": [1.0, 1.0, 1.0, 1.0]}, "run_times": ["search over shapes, conformers and spins, with the learned potential OrbMol-v2 (28 atoms): 219 s on 16 vCPUs (AMD EPYC).", "ωB97X-D3(BJ) relaxations and vibrations, and single points in four functionals, in PySCF, 3 runs (19 to 28 atoms): 939 to 4,936 s each on 8 vCPUs (AMD EPYC, Intel Xeon).", "search over shapes, conformers and spins, with the learned potential OrbMol-v2, 3 runs (13 to 22 atoms): 26 to 129 s each on 4 vCPUs (AMD EPYC).", "ωB97X-D3(BJ) relaxations and vibrations, and single points in four functionals, in PySCF (13 atoms): 320 s on 4 vCPUs (AMD EPYC).", "search for a reaction's path, with the learned potential OrbMol-v2 (41 atoms): 1,705 s on 16 vCPUs (Intel Xeon).", "ωB97X-D3(BJ) saddle search and vibrations, and single points in four functionals, in PySCF (41 atoms): 8,170 s on 16 vCPUs (AMD EPYC).", "ωB97X-D3(BJ) single points along a path, in PySCF (41 atoms): 2,518 s on 16 vCPUs (AMD EPYC).", "ωB97X-D3(BJ) relaxation of a complex, its vibrations, and single points in four functionals, in PySCF, 2 runs (41 atoms): 11,836 to 13,089 s each on 16 vCPUs (AMD EPYC, Intel Xeon)."]}